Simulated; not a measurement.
{"reaction": "InF3 + TiCl4 → InClF2 + TiCl3F", "what": "Exchange of ligands in the gas: F on In changes places with Cl on the Ti of TiCl4.", "about": "One reaction of two uncharged molecules in the gas. The first is a precursor for atomic layer or chemical vapour deposition, a fragment of one or the product of its earlier exchanges, and the other a co-reactant, etchant, by-product or radical that it may meet. Such reactions run where doses overlap, and are only analogues of those on a surface. The reaction was listed by rule, so the same pair may react faster in another way, and its molecules may never have been made. Each is taken as a monomer, though some, such as BH3 and many of Al's, dimerise. Formulas show which atoms are joined, and no multiple bonds.", "method": {"program": "PySCF 2.15.1, in Gaussian basis sets with density fitting. Elements beyond Kr have scalar-relativistic core potentials, and lighter ones no relativity.", "search": "The learned potential OrbMol-v2 searched each molecule's shapes, conformers and spins. It sought the path from random guesses with the bonds half made, and by drawing the free molecules together, and followed each saddle down on both sides. Isomers of one complex are taken to interconvert freely.", "structures": "The lowest few forms of each molecule and the lowest path's saddles were relaxed in ωB97X-D3(BJ), in def2-TZVP with def2-SVP on C and H. So were that path's intermediates, and the reactants' complex and the deepest one where the potential binds them by over 34 kJ/mol, in one whole spin. That functional also gave the harmonic vibrations (by finite differences), the dipoles, the Mayer bond orders and the Hirshfeld charges, whose free atoms are spherical, spin-restricted Hartree–Fock ones.", "energies": "Single points on those structures in def2-TZVPD, with no counterpoise correction. ωB97M-V is the main method, and each molecule has the spin that is lowest in it. Open shells are unrestricted, and so is a singlet saddle, pair's complex or molecule with a partly filled d shell, where ωB97X-D3(BJ) finds that lower. Those states were tested for stability only in that functional, from which the others start. The d⁰ molecules of Cr, Ru and Os were tested too, unless a doubt says otherwise, but are taken as open shells only where all four functionals prefer that by 8 kJ/mol or more, since exact exchange favours it. Other singlet molecules are restricted and untested. r²SCAN has no exact exchange, and usually puts barriers too low. Spin–orbit coupling is left out, but for the levels of free O, OH and halogen atoms, which are from separate first-order PBE0 runs in our DFT code.", "CCSD(T)": "On restricted Hartree–Fock orbitals with a frozen core, in def2-TZVPP, plus MP2's change on going to def2-QZVPP. It isn't extrapolated to a complete basis. Transition metals' outer s and p shells, and the d shells of Ga to Br and In to I, are correlated in these valence bases with no counterpoise correction, which overbinds their saddles and complexes (by up to 26 kJ/mol, or 39%, in a few tests in MP2).", "thermal_terms": "Ideal gases at 1 bar, of rigid rotors with unscaled harmonic vibrations, each in one conformer. The entropy of modes under about 100 cm⁻¹ is damped by Grimme's formula. All the methods share these terms.", "rates": "Transition-state theory from the free reactants over each saddle, with Eckart's tunnelling. That is in series with their meeting, as hard spheres 5 Å across, and with the products' parting, by detailed balance with such a meeting (or for a single product, with its falling apart at kT/h). They're forward rates, in the limit of high pressure, with any complex in a steady state. An error of 10 kJ/mol changes one eightfold at 300 °C. The shared entropies' error can be tenfold too, and isn't in the spread."}, "known_errors": ["Against measurements on small molecules, ωB97M-V missed three of our five marks. Its reaction enthalpies are off by 7 kJ/mol on average (8%) in 27 cases with no transition metal, which passed, and by 20 (24%) in 14 with one, which missed. Its 16 rates of abstraction are off threefold on average, which passed. Its 12 other rates are off twentyfold, and their changes between like cases by 106%, which missed. The worst are its only two of transition metals: Ti(NMe2)4 with NH3 is ten million times too slow, for no known reason, and Fe(CO)4 with H2, which changes spin, 20,000 times too fast. Its 20 activation energies are off by 7 kJ/mol (42%), which missed. In that order CCSD(T), which lacks that Ti case, is off by 6%, 16%, elevenfold, eightfold and 21%. Four more cases have no calculated rate. Nearly all the rates are of silanes and germanes, and none is of Mo, W, Ru, Rh or Ir, nor of an exchange between centres, a silylation, an addition to an oxo or a transfer of O.", "In 47 random cases with a rate, most of them small, a separate search from other random starts gave one over ten times higher in 1 (2%), by 300,000 times, and over ten times lower in 2.", "DFT refines only the potential's lowest saddle for a stage, unless that fails. "], "molecules": {"InF3": {"spin": "singlet", "reacting_bonds": ["In–F 1.92 Å, order 0.91"], "charges_e": ["In +0.99"], "dipole_D": 0.01, "symmetry_number": 6}, "TiCl4": {"spin": "singlet", "reacting_bonds": ["Ti–Cl 2.16 Å, order 1.20"], "dipole_D": 0.0, "symmetry_number": 12}, "InClF2": {"spin": "singlet", "reacting_bonds": ["In–Cl 2.27 Å, order 1.09"], "charges_e": ["In +0.87"], "dipole_D": 1.14, "symmetry_number": 2}, "TiCl3F": {"spin": "singlet", "reacting_bonds": ["Ti–F 1.73 Å, order 1.03"], "dipole_D": 0.19, "symmetry_number": 3}}, "reaction_enthalpy_at_298_K_kJ_mol": {"ωB97M-V": -88.3, "PW6B95-D3(BJ)": -83.2, "PBE0-D3(BJ)": -84.8, "r²SCAN-D4": -84.5, "CCSD(T)": -77.4, "range": "10.9 kJ/mol, 13% of their mean size", "signs": "agree"}, "of_which_zero_point_kJ_mol": 0.9, "reaction_entropy_at_298_K_J_mol_K": 19.3, "ωB97M-V_reaction_free_energy_at_1_bar_kJ_mol": {"100 °C": -95.6, "200 °C": -97.6, "300 °C": -99.6, "400 °C": -101.6}, "paths": [{"whole_spin": "singlet", "tries": 64, "path": "The lowest found. A lower one may exist.", "stages": [{"no_saddle_in_DFT": "On the potential the free reactants can fall together into the products' complex with no barrier. ωB97X-D3(BJ) single points at 23 places on that approach, from +0 to -196 kJ/mol over those molecules in their lowest spins, rise by 7 kJ/mol, so there may be a barrier of up to about that, but a search from their top found no saddle of this reaction."}], "lowest_complexes_found": [{"what": "the products' complex", "enthalpy_over_the_free_reactants_at_298_K_kJ_mol": {"ωB97M-V": -217.5, "PW6B95-D3(BJ)": -207.8, "PBE0-D3(BJ)": -207.1, "r²SCAN-D4": -211.5, "range": "10.4 kJ/mol, 5% of their mean size", "signs": "agree"}, "entropy_at_298_K_J_mol_K": -143.2, "parting": ["In–F 4.70 Å, order 0.00", "Ti–Cl 5.00 Å, order 0.00"], "forming": ["In–Cl 2.27 Å, order 1.08", "Ti–F 1.73 Å, order 1.08"], "other_bonds_between_the_two": ["In–Cl 2.37 Å, order 0.68", "F–Ti 1.88 Å, order 0.57"], "charge_on_the_first_reactants_atoms_e": -0.01}]}], "rates": {"no_saddle": "The methods enter only by the reaction's free energy, so their agreement says nothing of the rate's error.", "°C": [100, 200, 300, 400], "log10_rate_constant_cm3_per_molecule_and_s": {"hard spheres": [-9.6, -9.6, -9.5, -9.5]}, "ωB97M-V_log10_chance_per_collision": [0.0, 0.0, 0.0, 0.0], "ωB97M-V_limited_at_300_°C_by": "the reactants' meeting, so this is only a ceiling, and the need to line up can make the real rate far lower"}, "doubts": ["Some of these results are doubtful; see the notes after them."], "notes_on_the_results": {"doubts": ["A stage of the singlet path has no saddle in DFT, and its rate takes that stage to be no bottleneck.", "At 100 °C and 1 bar a complex's free energy in ωB97M-V is 67 kJ/mol under both the free reactants' and the products'. So once collisions have cooled it the pair can be held there, and the products may come far more slowly than this rate, which counts only free reactants."]}, "run_times": ["search over shapes, conformers and spins, with the learned potential OrbMol-v2, 4 runs (4 to 5 atoms): 11 to 21 s each on 4 vCPUs (AMD EPYC, Intel Xeon).", "ωB97X-D3(BJ) relaxations and vibrations, and single points in four functionals, in PySCF, 2 runs (4 atoms): 51 to 86 s each on 4 vCPUs (AMD EPYC).", "ωB97X-D3(BJ) relaxations and vibrations, and single points in four functionals, in PySCF, 2 runs (5 atoms): 141 to 186 s each on 8 vCPUs (AMD EPYC).", "search for a reaction's path, with the learned potential OrbMol-v2 (9 atoms): 176 s on 16 vCPUs (AMD EPYC).", "ωB97X-D3(BJ) single points along a path, and a saddle search from its top, in PySCF (9 atoms): 7,884 s on 16 vCPUs (AMD EPYC).", "ωB97X-D3(BJ) relaxation of a complex, its vibrations, and single points in four functionals, in PySCF (9 atoms): 896 s on 16 vCPUs (Intel Xeon).", "CCSD(T) in a triple-zeta basis, and MP2 in that and a quadruple-zeta one, in PySCF (4 atoms): 72 s on 4 vCPUs (AMD EPYC).", "CCSD(T) in a triple-zeta basis, and MP2 in that and a quadruple-zeta one, in PySCF, 3 runs (4 to 5 atoms): 62 to 423 s each on 8 vCPUs (AMD EPYC)."]}